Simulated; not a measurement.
{"material": "C2/c Bi₂Se₃O₁₀(100) on P4₂/mmc PtS(112)", "family": "junctions of semiconductors and insulators", "design": {"substrate": "PtS", "film": "Bi2Se3O10", "fit": 1}, "method": "One abrupt interface between two stoichiometric slabs in vacuum, at 0 K, with the film strained to the substrate. Indices are on the axes of each space group's standard setting. Each crystal was relaxed beforehand in r²SCAN+rVV10 in VASP. The learned potential PET-MAD ranked its faces and endings, and with D3 chose the arrangement, and but for magnetic metals and some other magnets set the film's thinning and inner displacements and each slab's far face, which DFT holds as they are. r²SCAN+rVV10 in our DFT code (PAW, 480 eV, dipole correction) relaxed up to 6 Å on each side of the interface, and the same atoms of each slab alone, for up to three pairs of endings. The values are those of the pair with the highest work of separation less the cost of its two cuts, which is the potential's less what the bare slabs gain in DFT. Band edges are those of the unstrained bulk crystals in HSE06, plus any spin–orbit shift, lined up by the atoms' potentials in each slab's middle, and followed to the interface along any field there. The spin–orbit shifts of Bi₂Se₃O₁₀ are HSE06's own, on that build. They're how far the whole zone's edges move, against the mean potential, when the coupling is turned on. The spin–orbit shifts of PtS are from r²SCAN in VASP.", "check_against_measurements": {"summary": "The valence offsets were compared with published measurements on 103 pairs, whatever face was measured, and the conduction offsets on 40, many of them derived from measured gaps. They were 0.91 and 0.93 eV off (root mean square). Half of the valence offsets were within 0.38 eV, but 19 missed by over 1 eV, and the worst by 3.9 eV. Sorted afterwards, those with a face that is said to be made neutral by a partly filled plane, or with a warning of a field, did no better than predicting no change, and those with a gap of over 6 eV were about 1.2 eV off. The work and the dipole are unchecked. About a fifth of the library was added after this comparison: most of its magnets, ordered alloys and semimetals, every crystal of over 24 atoms, and those with Pr, Nd or a noble gas.", "properties": {"valence offset": {"bar": "missed, with a mean error in a change of 0.92 eV, against a bar of 0.35 and 1.76 for predicting no change", "least_change_taken_as_resolved": "0.95 eV"}, "conduction offset": {"bar": "missed, with a mean error in a change of 0.70 eV, against a bar of 0.35 and 1.42 for predicting no change", "least_change_taken_as_resolved": "0.95 eV"}}}, "known_limit": "Our DFT code often warns that a k-mesh, which is shifted off Γ, lacks the crystal's symmetry. For 107 bulk crystals with that warning, the HSE06 gaps were within 0.1 eV of VASP's. Its effect on the slabs is untested.", "warnings": ["Only those faces of Bi₂Se₃O₁₀ that have small cells were tried, so it may have one of lower energy.", "Nothing tests how far the two crystals would react in time, or whether this interface could be grown. Other faces, endings or oxygen contents can give very different values."], "caution": "Some of these results are doubtful; see the notes after them.", "substrate": {"formula": "PtS", "space_group": "P4_2/mmc", "lattice_lengths_A": [3.476, 3.476, 6.121], "face": "(112)", "cells_in_the_ending": 1, "outer_planes_before_relaxing": "Pt₂S₂, Pt₂S₂ at 1.9 Å", "on_the_relaxed_bare_face": "each element's outermost atom lies at a depth of 0.0 Å for S and 0.3 Å for Pt", "hse06_gap_eV": 1.54, "r2scan_rvv10_gap_without_spin_orbit_coupling_eV": 0.8, "spin_orbit_coupling_included": true, "bare_ionisation_energy_eV": 6.02, "bare_electron_affinity_eV": 4.48}, "film": {"formula": "Bi2Se3O10", "space_group": "C2/c", "lattice_lengths_A": [15.754, 7.417, 8.029], "face": "(100)", "cells_in_the_ending": 1, "outer_planes_before_relaxing": "O, SeO at 1.2 Å, O at 1.6 Å, O at 2.7 Å (the cut goes through a plane of Se₂O₄, and leaves it partly filled, with SeO₂)", "on_the_relaxed_bare_face": "each element's outermost atom lies at a depth of 0.0 Å for O, 0.8 Å for Se and 3.2 Å for Bi", "note": "The lattice lengths are the unstrained crystal's, and the bare levels the strained film's.", "hse06_gap_eV": 4.45, "r2scan_rvv10_gap_without_spin_orbit_coupling_eV": 3.95, "spin_orbit_coupling_included": true, "bare_ionisation_energy_eV": 9.15, "bare_electron_affinity_eV": 4.7}, "fit": "2 cells of Bi₂Se₃O₁₀(100) on 3 of PtS(112), with [001] along [11-1], in 115.8 Å² and 324 atoms; the film is strained by −0.6% and −2.2% in the plane and +1.6% along its normal", "values": {"valence_offset_eV": -2.39, "conduction_offset_eV": 0.51, "work_of_separation_J_per_m2": 0.47, "shortest_distance_across_A": 2.09, "interface_dipole_eV": 0.74, "alignment": "straddling (type I), with the lower conduction edge in PtS and the higher valence edge in PtS"}, "standard_errors": {}, "definitions": {"valence_offset_eV": "The film's valence edge less the substrate's.", "conduction_offset_eV": "The film's conduction edge less the substrate's.", "work_of_separation_J_per_m2": "The energy to part the interface into two relaxed slabs, with the film still strained.", "shortest_distance_across_A": "The shortest distance between an atom of the substrate and one of the film.", "interface_dipole_eV": "How far joining raises the film's levels against the substrate's, from where a common vacuum level puts them."}, "search": ["the learned potential PET-MAD, with D3's dispersion, relaxed 32 placings, and has a work of separation of 0.52 J/m² for this one", "PtS ends, before relaxing and in one cell of its face, in Pt₂S₂, Pt₂S₂ at 1.9 Å", "Bi₂Se₃O₁₀ ends, before relaxing and in one cell of its face, in O, SeO at 1.2 Å, O at 1.6 Å, O at 2.7 Å (the cut goes through a plane of Se₂O₄, and leaves it partly filled, with SeO₂)"], "other_endings": [], "bonding": "shortest distance across 2.09 Å (O–Pt, the film's atom first); contacts within 1.17 times their covalent radii and 0.7 Å of both atoms' shortest: O–Pt 1.7 per nm² at 2.09–2.14 Å, Se–S 0.9 per nm² at 2.45 Å, Se–Pt 0.9 per nm² at 2.57 Å", "structure": {"cell_A": [[0.0, 7.851, 0.0], [-14.749, 0.0, 0.0], [0.0, 0.0, 60.48]], "symbols": "Pt Pt S S Pt Pt S S Pt Pt S S Pt Pt S S Pt Pt S S Pt Pt S S Pt Pt S S Pt Pt S S Pt Pt S S Pt Pt S S Pt Pt S S Pt Pt S S Pt Pt S S Pt Pt S S Pt Pt S S Pt Pt S S Pt Pt S S Pt Pt S S Pt Pt S S Pt Pt S S Pt Pt S S Pt Pt S S Pt Pt S S Pt Pt S S Pt Pt S S Pt Pt S S Pt Pt S S Pt Pt S S Pt Pt S S Pt Pt S S Pt Pt S S Pt Pt S S Pt Pt S S Pt Pt S S Pt Pt S S Pt Pt S S O O Se O O Se Se O O Bi Bi O O O O O O O O Bi Bi O O Se Se O O O O Se Se O O O O Se Se O O Bi Bi O O O O O O O O Bi Bi O O Se Se O O O O Se Se O O O O Se Se O O Bi Bi O O O O O O O O Bi Bi O O Se Se O O Se O O O O Se O O Se Se O O Bi Bi O O O O O O O O Bi Bi O O Se Se O O O O Se Se O O O O Se Se O O Bi Bi O O O O O O O O Bi Bi O O Se Se O O O O Se Se O O O O Se Se O O Bi Bi O O O O O O O O Bi Bi O O Se Se O O Se O O", "substrate_atoms": 144, "positions_from_the_learned_potential_A": [[-8.81, 1.76, 7.49], [-8.41, 5.69, 7.49], [-9.75, 3.81, 7.17], [-7.47, 7.74, 7.18], [-6.09, 0.46, 8.97], [-6.21, 4.39, 8.96], [-7.35, 2.39, 9.07], [-9.87, 6.31, 9.07], [-8.64, 6.75, 10.98], [-8.57, 2.82, 10.97], [-9.82, 0.88, 10.95], [-7.39, 4.8, 10.95], [-6.15, 5.23, 12.85], [-6.15, 1.31, 12.85], [-7.37, 7.2, 12.85], [-9.83, 3.27, 12.85], [-8.6, 3.69, 14.77], [-8.6, 7.62, 14.77], [-9.83, 5.66, 14.77], [-7.37, 1.73, 14.77], [-6.15, 2.15, 16.68], [-6.15, 6.08, 16.68], [-7.37, 4.12, 16.68], [-9.83, 0.19, 16.68], [-8.6, 0.62, 18.6], [-8.6, 4.54, 18.6], [-9.83, 2.58, 18.6], [-7.37, 6.5, 18.6], [-6.15, 6.93, 20.52], [-6.15, 3.0, 20.52], [-7.37, 1.04, 20.52], [-9.83, 4.96, 20.52], [-8.6, 5.39, 22.43], [-8.6, 1.46, 22.43], [-9.83, 7.35, 22.43], [-7.37, 3.42, 22.43], [-6.12, 3.87, 24.31], [-6.18, 7.8, 24.3], [-7.37, 5.82, 24.33], [-9.84, 1.9, 24.34], [-8.65, 2.33, 26.29], [-8.53, 6.23, 26.31], [-9.85, 4.33, 26.23], [-7.4, 0.4, 26.21], [-5.94, 1.02, 27.79], [-6.36, 4.93, 27.8], [-7.29, 2.88, 28.08], [-9.76, 6.75, 28.19], [-3.9, 1.76, 7.49], [-3.49, 5.69, 7.49], [-4.84, 3.81, 7.17], [-2.56, 7.74, 7.18], [-1.17, 0.46, 8.97], [-1.29, 4.39, 8.96], [-2.43, 2.39, 9.07], [-4.95, 6.31, 9.07], [-3.72, 6.75, 10.98], [-3.66, 2.82, 10.97], [-4.91, 0.88, 10.95], [-2.47, 4.8, 10.95], [-1.23, 5.23, 12.85], [-1.23, 1.31, 12.85], [-2.46, 7.2, 12.85], [-4.92, 3.27, 12.85], [-3.69, 3.69, 14.77], [-3.69, 7.62, 14.77], [-4.92, 5.66, 14.77], [-2.46, 1.73, 14.77], [-1.23, 2.15, 16.68], [-1.23, 6.08, 16.68], [-2.46, 4.12, 16.68], [-4.92, 0.19, 16.68], [-3.69, 0.62, 18.6], [-3.69, 4.54, 18.6], [-4.92, 2.58, 18.6], [-2.46, 6.5, 18.6], [-1.23, 6.93, 20.52], [-1.23, 3.0, 20.52], [-2.46, 1.04, 20.52], [-4.92, 4.96, 20.52], [-3.69, 5.39, 22.43], [-3.69, 1.46, 22.43], [-4.92, 7.35, 22.43], [-2.46, 3.42, 22.43], [-1.21, 3.86, 24.35], [-1.24, 7.79, 24.32], [-2.45, 5.81, 24.34], [-4.93, 1.89, 24.33], [-3.71, 2.3, 26.28], [-3.67, 6.24, 26.28], [-4.89, 4.3, 26.22], [-2.47, 0.35, 26.22], [-0.97, 0.83, 27.81], [-1.23, 4.74, 28.07], [-2.28, 2.72, 28.03], [-5.02, 6.82, 28.08], [-13.73, 1.76, 7.49], [-13.32, 5.69, 7.49], [-14.67, 3.81, 7.17], [-12.39, 7.74, 7.18], [-11.01, 0.46, 8.97], [-11.12, 4.39, 8.96], [-12.26, 2.39, 9.07], [-0.04, 6.31, 9.07], [-13.55, 6.75, 10.98], [-13.49, 2.82, 10.97], [-14.74, 0.88, 10.95], [-12.3, 4.8, 10.95], [-11.06, 5.23, 12.85], [-11.06, 1.31, 12.85], [-12.29, 7.2, 12.85], [0.0, 3.27, 12.85], [-13.52, 3.69, 14.77], [-13.52, 7.62, 14.77], [-14.75, 5.66, 14.77], [-12.29, 1.73, 14.77], [-11.06, 2.15, 16.68], [-11.06, 6.08, 16.68], [-12.29, 4.12, 16.68], [-14.75, 0.19, 16.68], [-13.52, 0.62, 18.6], [-13.52, 4.54, 18.6], [0.0, 2.58, 18.6], [-12.29, 6.5, 18.6], [-11.06, 6.93, 20.52], [-11.06, 3.0, 20.52], [-12.29, 1.04, 20.52], [0.0, 4.96, 20.52], [-13.52, 5.39, 22.43], [-13.52, 1.46, 22.43], [-14.75, 7.35, 22.43], [-12.29, 3.42, 22.43], [-11.06, 3.86, 24.33], [-11.05, 7.78, 24.34], [-12.29, 5.82, 24.34], [-14.73, 1.89, 24.36], [-13.5, 2.32, 26.31], [-13.45, 6.23, 26.31], [-14.72, 4.31, 26.27], [-12.26, 0.36, 26.26], [-10.85, 0.88, 27.91], [-10.97, 4.74, 28.12], [-12.17, 2.76, 28.16], [-14.69, 6.7, 28.2], [-5.99, 1.72, 53.31], [-8.05, 7.83, 52.75], [-7.29, 1.37, 52.43], [-8.32, 2.67, 52.21], [-6.8, 1.32, 50.76], [-3.66, 2.42, 50.88], [-9.79, 6.43, 50.84], [-4.03, 0.78, 50.65], [-9.22, 4.87, 51.03], [-5.75, 7.36, 49.94], [-7.83, 3.39, 50.03], [-4.82, 3.3, 49.99], [-8.62, 7.14, 49.8], [-3.67, 6.19, 49.6], [-9.78, 2.46, 49.63], [-6.09, 5.47, 48.33], [-7.74, 1.6, 48.17], [-5.27, 0.59, 48.16], [-8.6, 4.61, 48.09], [-4.14, 4.28, 48.02], [-9.52, 0.27, 47.95], [-5.89, 3.03, 47.3], [-7.82, 6.96, 47.12], [-6.37, 1.43, 47.11], [-7.41, 5.31, 47.14], [-3.27, 2.44, 46.66], [-10.56, 6.36, 46.67], [-4.92, 4.89, 45.51], [-8.92, 0.96, 45.52], [-4.07, 6.28, 45.27], [-9.76, 2.36, 45.26], [-8.91, 3.75, 45.01], [-4.92, 7.67, 45.02], [-10.55, 6.21, 43.88], [-3.28, 2.28, 43.87], [-7.47, 7.27, 43.44], [-6.36, 3.35, 43.44], [-7.86, 5.62, 43.4], [-5.97, 1.7, 43.4], [-9.55, 4.4, 42.57], [-4.28, 0.47, 42.56], [-8.64, 0.17, 42.46], [-5.19, 4.1, 42.45], [-7.64, 3.24, 42.23], [-6.19, 7.16, 42.23], [-9.88, 2.43, 40.92], [-3.96, 6.36, 40.92], [-8.88, 5.5, 40.7], [-4.95, 1.57, 40.7], [-7.97, 1.27, 40.58], [-5.87, 5.2, 40.59], [-9.66, 0.05, 39.75], [-4.18, 3.97, 39.75], [-10.05, 6.25, 39.71], [-3.78, 2.32, 39.7], [-6.96, 7.32, 39.28], [-6.88, 3.39, 39.29], [-8.61, 1.91, 38.13], [-5.23, 5.84, 38.13], [-7.76, 3.31, 37.89], [-6.07, 7.24, 37.88], [-5.22, 0.78, 37.63], [-8.61, 4.7, 37.63], [-6.87, 3.23, 36.49], [-6.96, 7.16, 36.48], [-3.78, 4.26, 36.09], [-10.11, 0.32, 36.08], [-4.22, 2.65, 35.9], [-9.71, 6.52, 36.04], [-5.96, 1.41, 35.19], [-7.98, 5.37, 35.23], [-4.92, 5.09, 35.06], [-8.9, 1.06, 35.15], [-4.01, 0.25, 34.84], [-9.77, 4.04, 35.05], [-6.36, 7.37, 33.53], [-7.79, 3.29, 33.5], [-5.34, 2.45, 33.19], [-8.82, 6.47, 33.37], [-4.39, 6.15, 33.28], [-9.71, 2.19, 33.33], [-6.08, 4.93, 32.5], [-8.22, 0.9, 32.2], [-6.5, 3.3, 32.28], [-7.66, 7.17, 32.34], [-3.19, 4.44, 32.26], [-10.07, 2.55, 30.7], [-10.09, 4.19, 30.83], [-8.66, 4.91, 30.54], [-4.57, 3.66, 30.08], [-13.36, 1.72, 53.31], [-0.67, 7.83, 52.75], [-14.66, 1.37, 52.43], [-0.94, 2.67, 52.21], [-14.17, 1.32, 50.76], [-11.04, 2.42, 50.88], [-2.41, 6.43, 50.84], [-11.4, 0.78, 50.65], [-1.85, 4.87, 51.03], [-13.13, 7.36, 49.94], [-0.46, 3.39, 50.03], [-12.19, 3.3, 49.99], [-1.25, 7.14, 49.8], [-11.05, 6.19, 49.6], [-2.4, 2.46, 49.63], [-13.46, 5.47, 48.33], [-0.36, 1.6, 48.17], [-12.65, 0.59, 48.16], [-1.23, 4.61, 48.09], [-11.52, 4.28, 48.02], [-2.14, 0.27, 47.95], [-13.27, 3.03, 47.3], [-0.44, 6.96, 47.12], [-13.75, 1.43, 47.11], [-0.03, 5.31, 47.14], [-10.65, 2.44, 46.66], [-3.19, 6.36, 46.67], [-12.29, 4.89, 45.51], [-1.54, 0.96, 45.52], [-11.44, 6.28, 45.27], [-2.39, 2.36, 45.26], [-1.53, 3.75, 45.01], [-12.29, 7.67, 45.02], [-3.18, 6.21, 43.88], [-10.65, 2.28, 43.87], [-0.1, 7.27, 43.44], [-13.73, 3.35, 43.44], [-0.48, 5.62, 43.4], [-13.35, 1.7, 43.4], [-2.18, 4.4, 42.57], [-11.65, 0.47, 42.56], [-1.26, 0.17, 42.46], [-12.56, 4.1, 42.45], [-0.26, 3.24, 42.23], [-13.56, 7.16, 42.23], [-2.5, 2.43, 40.92], [-11.33, 6.36, 40.92], [-1.51, 5.5, 40.7], [-12.32, 1.57, 40.7], [-0.59, 1.27, 40.58], [-13.24, 5.2, 40.59], [-2.29, 0.05, 39.75], [-11.55, 3.97, 39.75], [-2.67, 6.25, 39.71], [-11.16, 2.32, 39.7], [-14.33, 7.32, 39.28], [-14.25, 3.39, 39.29], [-1.23, 1.91, 38.13], [-12.6, 5.84, 38.13], [-0.38, 3.31, 37.89], [-13.45, 7.24, 37.88], [-12.6, 0.78, 37.63], [-1.23, 4.7, 37.63], [-14.24, 3.23, 36.49], [-14.34, 7.16, 36.48], [-11.14, 4.22, 36.1], [-2.72, 0.37, 36.08], [-11.59, 2.61, 35.89], [-2.32, 6.58, 36.07], [-13.35, 1.38, 35.22], [-0.63, 5.4, 35.25], [-12.23, 5.05, 35.03], [-1.51, 1.09, 35.14], [-11.39, 0.21, 34.84], [-2.46, 4.16, 34.95], [-13.75, 7.27, 33.59], [-0.39, 3.33, 33.51], [-12.71, 2.38, 33.21], [-1.47, 6.43, 33.37], [-11.73, 6.12, 33.25], [-2.3, 2.27, 33.28], [-13.39, 4.87, 32.44], [-0.76, 0.89, 32.3], [-13.85, 3.24, 32.3], [-0.27, 7.14, 32.38], [-10.45, 4.34, 32.49], [-2.14, 2.59, 30.94], [-3.08, 3.93, 30.65], [-2.23, 5.17, 29.9], [-11.43, 4.99, 30.18]], "relaxed_positions_A": [[-8.81, 1.76, 7.49], [-8.41, 5.69, 7.49], [-9.75, 3.81, 7.17], [-7.47, 7.74, 7.18], [-6.09, 0.46, 8.97], [-6.21, 4.39, 8.96], [-7.35, 2.39, 9.07], [-9.87, 6.31, 9.07], [-8.64, 6.75, 10.98], [-8.57, 2.82, 10.97], [-9.82, 0.88, 10.95], [-7.39, 4.8, 10.95], [-6.15, 5.23, 12.85], [-6.15, 1.31, 12.85], [-7.37, 7.2, 12.85], [-9.83, 3.27, 12.85], [-8.6, 3.69, 14.77], [-8.6, 7.62, 14.77], [-9.83, 5.66, 14.77], [-7.37, 1.73, 14.77], [-6.15, 2.15, 16.68], [-6.15, 6.08, 16.68], [-7.37, 4.12, 16.68], [-9.83, 0.19, 16.68], [-8.6, 0.62, 18.6], [-8.6, 4.54, 18.6], [-9.83, 2.58, 18.6], [-7.37, 6.5, 18.6], [-6.15, 6.93, 20.52], [-6.15, 3.0, 20.52], [-7.37, 1.04, 20.52], [-9.83, 4.96, 20.52], [-8.6, 5.39, 22.43], [-8.6, 1.46, 22.43], [-9.83, 7.35, 22.43], [-7.37, 3.42, 22.43], [-6.13, 3.89, 24.33], [-6.19, 7.81, 24.32], [-7.38, 5.83, 24.35], [-9.83, 1.92, 24.34], [-8.61, 2.36, 26.27], [-8.57, 6.29, 26.31], [-9.84, 4.35, 26.24], [-7.38, 0.42, 26.24], [-5.97, 0.97, 27.87], [-6.31, 4.87, 27.88], [-7.3, 2.85, 28.1], [-9.75, 6.83, 28.24], [-3.9, 1.76, 7.49], [-3.49, 5.69, 7.49], [-4.84, 3.81, 7.17], [-2.56, 7.74, 7.18], [-1.17, 0.46, 8.97], [-1.29, 4.39, 8.96], [-2.43, 2.39, 9.07], [-4.95, 6.31, 9.07], [-3.72, 6.75, 10.98], [-3.66, 2.82, 10.97], [-4.91, 0.88, 10.95], [-2.47, 4.8, 10.95], [-1.23, 5.23, 12.85], [-1.23, 1.31, 12.85], [-2.46, 7.2, 12.85], [-4.92, 3.27, 12.85], [-3.69, 3.69, 14.77], [-3.69, 7.62, 14.77], [-4.92, 5.66, 14.77], [-2.46, 1.73, 14.77], [-1.23, 2.15, 16.68], [-1.23, 6.08, 16.68], [-2.46, 4.12, 16.68], [-4.92, 0.19, 16.68], [-3.69, 0.62, 18.6], [-3.69, 4.54, 18.6], [-4.92, 2.58, 18.6], [-2.46, 6.5, 18.6], [-1.23, 6.93, 20.52], [-1.23, 3.0, 20.52], [-2.46, 1.04, 20.52], [-4.92, 4.96, 20.52], [-3.69, 5.39, 22.43], [-3.69, 1.46, 22.43], [-4.92, 7.35, 22.43], [-2.46, 3.42, 22.43], [-1.17, 3.89, 24.32], [-1.25, 7.8, 24.34], [-2.45, 5.82, 24.35], [-4.95, 1.9, 24.33], [-3.76, 2.3, 26.28], [-3.66, 6.23, 26.31], [-4.92, 4.32, 26.24], [-2.49, 0.35, 26.23], [-1.1, 0.8, 27.93], [-1.26, 4.75, 28.01], [-2.3, 2.77, 27.96], [-4.97, 6.79, 28.17], [-13.73, 1.76, 7.49], [-13.32, 5.69, 7.49], [-14.67, 3.81, 7.17], [-12.39, 7.74, 7.18], [-11.01, 0.46, 8.97], [-11.12, 4.39, 8.96], [-12.26, 2.39, 9.07], [-0.04, 6.31, 9.07], [-13.55, 6.75, 10.98], [-13.49, 2.82, 10.97], [-14.74, 0.88, 10.95], [-12.3, 4.8, 10.95], [-11.06, 5.23, 12.85], [-11.06, 1.31, 12.85], [-12.29, 7.2, 12.85], [0.0, 3.27, 12.85], [-13.52, 3.69, 14.77], [-13.52, 7.62, 14.77], [-14.75, 5.66, 14.77], [-12.29, 1.73, 14.77], [-11.06, 2.15, 16.68], [-11.06, 6.08, 16.68], [-12.29, 4.12, 16.68], [-14.75, 0.19, 16.68], [-13.52, 0.62, 18.6], [-13.52, 4.54, 18.6], [0.0, 2.58, 18.6], [-12.29, 6.5, 18.6], [-11.06, 6.93, 20.52], [-11.06, 3.0, 20.52], [-12.29, 1.04, 20.52], [0.0, 4.96, 20.52], [-13.52, 5.39, 22.43], [-13.52, 1.46, 22.43], [-14.75, 7.35, 22.43], [-12.29, 3.42, 22.43], [-11.05, 3.89, 24.33], [-11.04, 7.81, 24.37], [-12.27, 5.85, 24.35], [-14.73, 1.9, 24.35], [-13.48, 2.35, 26.27], [-13.44, 6.27, 26.32], [-14.7, 4.35, 26.23], [-12.22, 0.41, 26.32], [-10.96, 0.96, 28.07], [-11.03, 4.79, 28.1], [-12.32, 2.83, 28.2], [-14.73, 6.71, 28.21], [-5.91, 1.34, 52.9], [-7.97, 7.45, 52.34], [-7.21, 0.99, 52.02], [-8.24, 2.3, 51.8], [-6.72, 0.94, 50.35], [-3.58, 2.04, 50.47], [-9.71, 6.06, 50.43], [-3.95, 0.4, 50.24], [-9.14, 4.5, 50.62], [-5.67, 6.98, 49.53], [-7.76, 3.01, 49.62], [-4.74, 2.92, 49.58], [-8.54, 6.76, 49.39], [-3.6, 5.82, 49.19], [-9.7, 2.08, 49.22], [-6.01, 5.09, 47.92], [-7.66, 1.22, 47.76], [-5.2, 0.22, 47.75], [-8.52, 4.23, 47.68], [-4.06, 3.91, 47.61], [-9.44, -0.1, 47.54], [-5.82, 2.66, 46.89], [-7.74, 6.59, 46.71], [-6.3, 1.06, 46.7], [-7.33, 4.93, 46.73], [-3.19, 2.06, 46.25], [-10.49, 5.98, 46.26], [-4.84, 4.51, 45.1], [-8.84, 0.59, 45.11], [-3.99, 5.9, 44.86], [-9.68, 1.98, 44.85], [-8.83, 3.37, 44.6], [-4.84, 7.29, 44.61], [-10.48, 5.83, 43.47], [-3.2, 1.91, 43.46], [-7.39, 6.9, 43.04], [-6.28, 2.98, 43.03], [-7.78, 5.25, 42.99], [-5.89, 1.32, 42.99], [-9.47, 4.02, 42.16], [-4.2, 0.1, 42.15], [-8.56, -0.2, 42.05], [-5.11, 3.72, 42.04], [-7.56, 2.87, 41.82], [-6.11, 6.79, 41.82], [-9.8, 2.06, 40.51], [-3.88, 5.98, 40.51], [-8.81, 5.12, 40.29], [-4.87, 1.19, 40.29], [-7.89, 0.9, 40.17], [-5.79, 4.82, 40.18], [-9.58, -0.33, 39.34], [-4.1, 3.59, 39.34], [-9.97, 5.87, 39.3], [-3.71, 1.94, 39.3], [-6.88, 6.94, 38.87], [-6.8, 3.01, 38.88], [-8.53, 1.54, 37.72], [-5.15, 5.47, 37.72], [-7.68, 2.93, 37.48], [-6.0, 6.86, 37.47], [-5.14, 0.4, 37.22], [-8.53, 4.32, 37.22], [-6.79, 2.86, 36.08], [-6.89, 6.78, 36.07], [-3.73, 3.9, 35.64], [-10.06, -0.06, 35.64], [-4.17, 2.29, 35.44], [-9.62, 6.15, 35.62], [-5.9, 1.0, 34.72], [-7.93, 5.03, 34.73], [-4.8, 4.74, 34.57], [-8.85, 0.7, 34.72], [-3.94, -0.15, 34.41], [-9.69, 3.66, 34.63], [-6.34, 7.03, 33.08], [-7.75, 2.93, 33.1], [-5.34, 2.06, 32.76], [-8.79, 6.14, 32.92], [-4.28, 5.69, 32.71], [-9.67, 1.85, 32.9], [-6.09, 4.57, 32.09], [-8.19, 0.58, 31.73], [-6.48, 2.93, 31.84], [-7.61, 6.85, 31.88], [-3.25, 3.91, 31.9], [-10.13, 2.3, 30.16], [-10.09, 3.97, 30.34], [-8.61, 4.63, 30.3], [-4.66, 2.97, 29.93], [-13.29, 1.34, 52.9], [-0.6, 7.45, 52.34], [-14.59, 0.99, 52.02], [-0.86, 2.3, 51.8], [-14.1, 0.94, 50.35], [-10.96, 2.04, 50.47], [-2.34, 6.06, 50.43], [-11.32, 0.4, 50.24], [-1.77, 4.5, 50.62], [-13.05, 6.98, 49.53], [-0.38, 3.01, 49.62], [-12.11, 2.92, 49.58], [-1.17, 6.76, 49.39], [-10.97, 5.82, 49.19], [-2.33, 2.08, 49.22], [-13.38, 5.09, 47.92], [-0.29, 1.22, 47.76], [-12.57, 0.22, 47.75], [-1.15, 4.23, 47.68], [-11.44, 3.91, 47.61], [-2.07, -0.1, 47.54], [-13.19, 2.66, 46.89], [-0.36, 6.59, 46.71], [-13.67, 1.06, 46.7], [0.05, 4.93, 46.73], [-10.57, 2.06, 46.25], [-3.11, 5.98, 46.26], [-12.22, 4.51, 45.1], [-1.46, 0.59, 45.11], [-11.37, 5.9, 44.86], [-2.31, 1.98, 44.85], [-1.46, 3.37, 44.6], [-12.22, 7.29, 44.61], [-3.1, 5.83, 43.47], [-10.57, 1.91, 43.46], [-0.02, 6.9, 43.04], [-13.65, 2.98, 43.03], [-0.4, 5.25, 42.99], [-13.27, 1.32, 42.99], [-2.1, 4.02, 42.16], [-11.58, 0.1, 42.15], [-1.19, -0.2, 42.05], [-12.48, 3.72, 42.04], [-0.18, 2.87, 41.82], [-13.49, 6.79, 41.82], [-2.42, 2.06, 40.51], [-11.25, 5.98, 40.51], [-1.43, 5.12, 40.29], [-12.25, 1.19, 40.29], [-0.51, 0.9, 40.17], [-13.17, 4.82, 40.18], [-2.21, -0.33, 39.34], [-11.47, 3.59, 39.34], [-2.6, 5.87, 39.3], [-11.08, 1.94, 39.3], [-14.26, 6.94, 38.87], [-14.17, 3.01, 38.88], [-1.15, 1.54, 37.72], [-12.53, 5.47, 37.72], [-0.3, 2.93, 37.48], [-13.37, 6.86, 37.47], [-12.52, 0.4, 37.22], [-1.15, 4.32, 37.22], [-14.16, 2.86, 36.08], [-14.26, 6.78, 36.07], [-11.09, 3.84, 35.66], [-2.67, -0.03, 35.66], [-11.53, 2.23, 35.41], [-2.25, 6.18, 35.69], [-13.3, 0.98, 34.74], [-0.55, 5.04, 34.8], [-12.15, 4.67, 34.6], [-1.43, 0.68, 34.76], [-11.34, -0.18, 34.41], [-2.36, 3.75, 34.57], [-13.76, 6.86, 33.2], [-0.36, 2.88, 33.17], [-12.71, 1.95, 32.73], [-1.46, 5.99, 32.95], [-11.69, 5.66, 32.71], [-2.34, 1.91, 32.89], [-13.44, 4.45, 32.11], [-0.77, 0.47, 31.91], [-13.9, 2.83, 31.89], [-0.26, 6.74, 31.97], [-10.39, 3.91, 32.09], [-1.98, 2.24, 30.68], [-3.09, 3.43, 30.19], [-2.44, 4.97, 29.73], [-11.46, 5.04, 30.19]], "largest_force_eV_per_A": 0.076}, "notes_on_the_results": {"warnings": ["Bi₂Se₃O₁₀'s bare levels, and so the dipole, are those of its partly filled plane, and may be far from a real surface's. So may the line-up, where the crystals hardly bond.", "The joined cell has rearranged, moving an atom of O in Bi₂Se₃O₁₀ by 2.1 Å, and another search could end elsewhere.", "Alone, the slab of Bi₂Se₃O₁₀ has rearranged, moving an atom of O by 1.3 Å. Its bare levels are that slab's, and the work is measured against it.", "The comparison with measurements had no search of the whole zone, and took every spin–orbit shift from r²SCAN, so it doesn't test how the edges of Bi₂Se₃O₁₀ are found here."]}, "run_times": ["structure search with the learned potential PET-MAD and D3 (324 atoms): 2,279 s on 16 vCPUs (AMD EPYC).", "r²SCAN+rVV10 potentials and edges of a bulk crystal in our DFT code, 2 runs (4 to 30 atoms): 8 to 12 s each on 16 vCPUs (AMD EPYC, Intel Xeon).", "HSE06 band edges of a bulk crystal in our DFT code (4 atoms): 8 s on 16 vCPUs (Intel Xeon).", "HSE06 band edges of a bulk crystal in our DFT code (30 atoms): 10 s on 60 vCPUs (AMD EPYC).", "r²SCAN+rVV10 relaxation of a slab in our DFT code, 4 runs (144 to 324 atoms): 181 to 3,690 s each on 16 vCPUs (AMD EPYC).", "r²SCAN+rVV10 single point of a slab in our DFT code (324 atoms): 533 s on 60 vCPUs (Intel Xeon).", "r²SCAN+rVV10 single point of a slab in our DFT code, 2 runs (144 to 180 atoms): 172 to 467 s each on 16 vCPUs (Intel Xeon).", "HSE06 band edges of PtS, at listed points and over the zone, in our DFT code (4 atoms): 7 s on 16 vCPUs (AMD EPYC).", "HSE06 band edges of Bi₂Se₃O₁₀, at listed points and over the zone, in our DFT code (30 atoms): 31 s on 16 vCPUs (Intel Xeon).", "HSE06 band edges of Bi₂Se₃O₁₀ over the zone, without and with spin–orbit coupling, each started from r²SCAN, in our DFT code (30 atoms): 659 s on 16 vCPUs (Intel Xeon)."]}